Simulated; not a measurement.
{"property": "nucleation of a metal on a surface: a small cluster, flat against heaped", "metal": "Rh", "atoms": 2, "substrate": "TiN(111), with a full layer of O in the places of the next N, and H on one O in three", "series": ["Rh clusters on TiN(111), with a full layer of O in the places of the next N, and H on one O in three, by the number of atoms", "Clusters of 2 atoms on TiN(111), with a full layer of O in the places of the next N, and H on one O in three, by the metal", "Clusters of 2 Rh atoms, by the substrate"], "slab": "The slab was cut from the bulk crystal, with 7 atomic layers, of which 4 are Ti. The lowest 3 are held at the bulk's places. A held layer of O covers its back. Its cell has 112 atoms. The full, ordered layer is an idealised ending.", "method": "Plane-wave PAW DFT, with a dipole correction, a 3×3 k-mesh and 0.15 eV of Gaussian smearing, from which the energies are extrapolated to none. r²SCAN+rVV10 (cutoff 570 eV) chose the structures. RPBE (510 eV) and PBEsol (510 eV) relaxed those again wherever they give a value, with no wider search. All are on r²SCAN+rVV10's lattice. In the DFT code each final energy had a search for lower electronic states with collinear spins, which doesn't try every magnetic order. There is no spin–orbit, zero-point or thermal term, and no vibrations were calculated. The free atom is in each method's lowest state, which needn't be the real atom's.", "search": "The learned potentials PET-MAD-S v1.6.0 and PET-OMat-S v1.0.0 (with D3) and a third one relaxed 350 random, grown and altered starts, and any that split or came within 4.3 Å of its periodic image was dropped. r²SCAN+rVV10 at 450 eV on a 2×2 k-mesh shifted off Γ began to relax 17 of their low structures, and went on with 9, of which 5 had the full settings. A potential also chose some of the relaxations' steps, but every structure here ends on DFT's own forces (at most 0.06 eV/Å, or 0.08 in the other relaxed methods).", "definitions": "A cluster is heaped if an atom sits on top of others, or stands over 1.2 Å above one and clearly further from the slab, so an upright one counts. Any other is called flat, and can be tilted, puckered or even three-dimensional. Either may be a saddle. One under which a bond of the slab has parted counts apart, as reacted. Reactions, alloying and defects weren't searched for. But for their difference, the energies are of the lower of flat and heaped, and a positive binding is a gain.", "known_errors": "This method missed our own marks against measurements. In r²SCAN+rVV10, dimers' binding on metals had a median error of 47% (0.09 eV; always guessing the measured median gives 34%), too strong in 6 of 14, with the right sign in 10 of 11 changes over 0.1 eV. Lone atoms' binding, nearly all on metals, had a median error of 26% (0.53 eV; always guessing the measured median gives 15%), too strong in 21 of 26, with the right sign in 48 of 62 changes over 0.1 eV. Whether the flat cluster of six is the lower gave the observed wetting in 50 of 59 pairs, and wrongly said 'wets' in 9 and 'does not wet' in 0, while guessing that metals alone are wetted gets 50. No nitride, silica or passivated face was among these. A search of twice the effort from another seed, on 25 random pairs of this sort, ended over 0.1 eV lower for 8 of 129 structures and as much higher for 1 (by at most 1.2 eV, or 11% of that one's binding against free atoms). It found 6 forms that the first hadn't, and missed 3. With a denser mesh (and a metal one layer thicker) or a wider sheet, the binding per atom of 12 clusters of four against free atoms moved by at most 0.09 eV (2%). Heaped less flat moved by at most 0.11 eV (10% of its mean size), but for one case whose new search missed the lowest heap, by 2.0 eV.", "doubts": ["Some of these results are doubtful; see the notes after them."], "energies_eV": {"heaped less flat, for the whole cluster (positive if flat is lower)": {"r²SCAN+rVV10": 0.3, "RPBE": 0.07, "PBEsol": 0.47}, "binding per atom, against lone adatoms": {"r²SCAN+rVV10": 0.43, "RPBE": 0.61, "PBEsol": 0.39}, "binding of the last atom, against a lone adatom": {"r²SCAN+rVV10": 0.86, "RPBE": 1.21, "PBEsol": 0.78}, "energy per atom over the bulk metal": {"r²SCAN+rVV10": 3.6, "RPBE": 3.27, "PBEsol": 3.78}, "binding per atom, against free atoms": {"r²SCAN+rVV10": 2.19, "RPBE": 1.71, "PBEsol": 2.9}}, "agreement_on_the_sign": {"heaped less flat, for the whole cluster (positive if flat is lower)": "all 3 methods agree", "binding per atom, against lone adatoms": "all 3 methods agree"}, "reacted_over_the_lowest_intact_in_r²SCAN+rVV10_eV": -2.6, "structures_in_r²SCAN+rVV10": {"surface_cell_ang": [[10.35, 0.0], [-5.17, 8.96]], "flat": {"shape": "a line", "raised_atoms": 0, "distances_between_neighbours_ang": [2.29], "each_atom's_nearest_in_the_slab_ang": ["O 2.10, H 2.38", "O 2.10"], "heights_over_the_clean_slab's_highest_atom_but_H_ang": [1.95, 1.95], "largest_move_of_a_slab_atom_but_H_ang": 0.05, "bader_charge_e": 0.22, "atoms'_Hirshfeld_moments_muB": [1.8, 1.8], "moment_of_the_cell_muB": 3.8, "work_function_eV": 4.28, "binding_within_the_cluster_lifted_off_and_frozen_eV": 2.43, "binding_of_that_frozen_cluster_to_the_slab_eV": 1.94, "distance_to_its_periodic_image_ang": 8.1, "atoms_from_its_middle_ang": ["Rh -0.35 -1.09 0.00", "Rh 0.35 1.09 0.00"], "nearest_slab_atoms_ang": ["O 0.06 1.56 -2.03", "O 0.05 -1.46 -2.03", "H -2.22 -0.04 -1.01", "H 2.36 0.13 -1.01", "O -2.51 0.06 -1.96", "O 2.64 0.06 -1.96", "Ti 0.87 0.05 -3.13", "Ti -1.65 -1.50 -3.11"]}, "heaped": {"shape": "a line", "raised_atoms": 1, "distances_between_neighbours_ang": [2.3], "each_atom's_nearest_in_the_slab_ang": ["H 2.57", "O 2.20, O 2.20, H 2.42"], "heights_over_the_clean_slab's_highest_atom_but_H_ang": [3.34, 1.53], "largest_move_of_a_slab_atom_but_H_ang": 0.06, "bader_charge_e": 0.16, "atoms'_Hirshfeld_moments_muB": [2.2, 1.6], "moment_of_the_cell_muB": 3.9, "work_function_eV": 4.09, "binding_within_the_cluster_lifted_off_and_frozen_eV": 2.42, "binding_of_that_frozen_cluster_to_the_slab_eV": 1.65, "distance_to_its_periodic_image_ang": 9.1, "atoms_from_its_middle_ang": ["Rh -0.38 -0.60 0.91", "Rh 0.38 0.60 -0.91"], "nearest_slab_atoms_ang": ["O 1.75 -0.04 -2.50", "O -0.87 1.47 -2.50", "H -0.81 -1.43 -1.49", "Ti 0.02 -0.02 -3.57", "H 1.75 2.99 -1.46", "O -0.90 -1.60 -2.46", "O 1.72 2.94 -2.43"]}, "reacted": {"shape": "a line", "distances_between_neighbours_ang": [2.37], "each_atom's_nearest_in_the_slab_ang": ["H 1.53, O 2.01", "H 1.51, H 1.55, O 2.20"], "heights_over_the_clean_slab's_highest_atom_but_H_ang": [1.47, 2.05], "slab_bonds_parted": {"H–O": 3}, "largest_move_of_a_slab_atom_but_H_ang": 0.15, "bader_charge_e": 0.86, "atoms'_Hirshfeld_moments_muB": [-0.1, 0.2], "moment_of_the_cell_muB": 0.1, "work_function_eV": 5.07, "distance_to_its_periodic_image_ang": 8.1, "atoms_from_its_middle_ang": ["Rh 0.48 -1.04 -0.29", "Rh -0.48 1.04 0.29"], "nearest_slab_atoms_ang": ["H 0.91 1.60 0.49", "H -0.56 -1.64 0.66", "H -0.33 0.70 1.79", "O -0.66 -1.60 -1.85", "O -0.70 1.44 -1.86", "O 1.93 -0.09 -1.86", "Ti 0.20 -0.06 -2.91", "O 1.92 -3.04 -1.88", "Ti 0.20 -3.09 -2.89"]}}, "lone_adatom": {"binding_against_the_free_atom_eV": {"r²SCAN+rVV10": 1.76, "RPBE": 1.11, "PBEsol": 2.51}, "in_r²SCAN+rVV10": {"each_atom's_nearest_in_the_slab_ang": ["O 2.09, O 2.09, H 2.33"], "heights_over_the_clean_slab's_highest_atom_but_H_ang": [1.3], "largest_move_of_a_slab_atom_but_H_ang": 0.13, "bader_charge_e": 0.24, "atoms'_Hirshfeld_moments_muB": [0.9], "moment_of_the_cell_muB": 0.9, "work_function_eV": 3.45}}, "free_atom's_unpaired_electrons": {"r²SCAN+rVV10": 3.0, "RPBE": 3.0, "PBEsol": 3.0}, "bulk_metal_cohesive_energy_eV": {"r²SCAN+rVV10": 5.79, "RPBE": 4.99, "PBEsol": 6.67}, "clean_slab_in_r²SCAN+rVV10": {"work_function_eV": 3.55}, "notes_on_the_results": {"doubts": ["With 1 and 2 Rh a reacted structure lies lower in r²SCAN+rVV10, so the intact ones that the energies use are only metastable."]}, "run_times": ["relaxations with a learned potential, and not DFT, 5 runs (113 to 114 atoms): 1 to 10 s each on one shared H100.", "search for a cluster's structures on the learned potential PET-MAD-S v1.6.0, 2 runs (113 to 114 atoms): 390 to 1,482 s each on 8 vCPUs (AMD EPYC, Intel Xeon).", "search for a cluster's structures on the learned potential PET-OMat-S v1.0.0, 2 runs (113 to 114 atoms): 254 to 490 s each on 8 vCPUs (AMD EPYC, Intel Xeon).", "r²SCAN+rVV10 points of a first look at a cluster, in the DFT code, 6 runs (113 to 114 atoms): 167 to 604 s each on 16 vCPUs (AMD EPYC, Intel Xeon, Intel Xeon 6975P-C).", "r²SCAN+rVV10 points of a first look at a cluster (first steps chosen on PET-MAD-S v1.6.0, corrected to them), in the DFT code, 5 runs (113 to 114 atoms): 116 to 343 s each on 16 vCPUs (AMD EPYC, Intel Xeon).", "r²SCAN+rVV10 points of a first look at a cluster (first steps chosen on PET-OMat-S v1.0.0, corrected to them), in the DFT code, 14 runs (113 to 114 atoms): 114 to 622 s each on 16 vCPUs (AMD EPYC, AMD EPYC 9755, Intel Xeon 6975P-C).", "r²SCAN+rVV10 points that relax a cluster (first steps chosen on PET-OMat-S v1.0.0, corrected to them), in the DFT code, 8 runs (113 to 114 atoms): 156 to 665 s each on 16 vCPUs (AMD EPYC, AMD EPYC 9755, Intel Xeon, Intel Xeon Platinum 8488C).", "r²SCAN+rVV10 points that relax a cluster (first steps chosen on PET-MAD-S v1.6.0, corrected to them), in the DFT code, 2 runs (113 to 114 atoms): 200 to 221 s each on 16 vCPUs (Intel Xeon).", "r²SCAN+rVV10 points that relax a cluster, with the search for lower states (first steps chosen on PET-OMat-S v1.0.0, corrected to them), in the DFT code, 5 runs (113 to 114 atoms): 772 to 2,513 s each on 32 vCPUs (AMD EPYC 9755).", "r²SCAN+rVV10 points that relax a cluster, with the search for lower states (first steps chosen on PET-MAD-S v1.6.0, corrected to them), in the DFT code, 2 runs (113 to 114 atoms): 726 to 1,276 s each on 32 vCPUs (AMD EPYC 9755).", "RPBE points that relax a cluster, with the search for lower states (first steps chosen on PET-OMat-S v1.0.0, corrected to them), in the DFT code, 3 runs (113 to 114 atoms): 731 to 1,966 s each on 32 vCPUs (AMD EPYC 9755).", "PBEsol points that relax a cluster, with the search for lower states (first steps chosen on PET-OMat-S v1.0.0, corrected to them), in the DFT code, 3 runs (113 to 114 atoms): 675 to 2,040 s each on 32 vCPUs (AMD EPYC 9755).", "r²SCAN+rVV10 single points of a cluster lifted off its slab, with the search for lower states, in the DFT code, 2 runs (2 atoms): 956 to 1,130 s each on 8 vCPUs (AMD EPYC 9755, Intel Xeon).", "r²SCAN+rVV10 relaxation of a clean slab (112 atoms): 1,338 s on 16 vCPUs (Intel Xeon).", "test of whether clusters break a slab's bonds, on the learned potential PET-MAD-S v1.6.0 (116 atoms): 286 s on 4 vCPUs (AMD EPYC).", "test of whether clusters break a slab's bonds, on the learned potential PET-OMat-S v1.0.0 (116 atoms): 176 s on 4 vCPUs (AMD EPYC).", "drawing of a cluster's random starts, 14 runs (113 to 118 atoms): 3 to 4 s each on 4 vCPUs (AMD EPYC, Intel Xeon).", "r²SCAN+rVV10 points that relax a cluster, with the search for lower states, in the DFT code (113 atoms): 1,139 s on 32 vCPUs (Intel Xeon).", "RPBE relaxation of a clean slab, 2 runs (112 atoms): 77 to 410 s each on 16 vCPUs (AMD EPYC, Intel Xeon 6975P-C).", "PBEsol relaxation of a clean slab, 2 runs (112 atoms): 37 to 466 s each on 16 vCPUs (AMD EPYC, Intel Xeon).", "r²SCAN+rVV10 single point of a clean slab, with the search for lower states, in the DFT code (112 atoms): 1,748 s on 16 vCPUs (AMD EPYC 9755).", "r²SCAN+rVV10 states of a free atom in the DFT code (1 atoms): 56 s on 8 vCPUs (AMD EPYC).", "r²SCAN+rVV10 relaxation of a bulk metal in the DFT code (1 atoms): 12 s on 8 vCPUs (AMD EPYC).", "RPBE single point of a clean slab, with the search for lower states, in the DFT code (112 atoms): 424 s on 16 vCPUs (Intel Xeon).", "RPBE states of a free atom in the DFT code (1 atoms): 24 s on 8 vCPUs (AMD EPYC).", "RPBE relaxation of a bulk metal in the DFT code (1 atoms): 8 s on 8 vCPUs (AMD EPYC).", "PBEsol single point of a clean slab, with the search for lower states, in the DFT code (112 atoms): 384 s on 16 vCPUs (Intel Xeon).", "PBEsol states of a free atom in the DFT code (1 atoms): 18 s on 8 vCPUs (AMD EPYC).", "PBEsol relaxation of a bulk metal in the DFT code (1 atoms): 8 s on 8 vCPUs (AMD EPYC)."]}